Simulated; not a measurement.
{"series": "A film of HfO₂, 8 cation planes thick, at the polar bulk's lattice, between Ru(0001) electrodes", "what_changes": "the film's phase, on a face of the fluorite's cube", "about": "These values are gathered from the members' own records, and the series may have further members that aren't given here. A pair of members is compared in the methods that have both. The methods disagree on it if two put it in opposite orders, each by more than any stated margin, and it's otherwise too close to tell if one is within that margin. Signs are counted likewise. A percentage is null where the mean size is within the margin. Agreement between methods doesn't show that they're right.", "quantities": [{"quantity": "the mean of the two faces' electron barriers, with HSE06's band edges, in eV", "methods_and_checks": ["Each is a shorted, periodic stack at 0 K, relaxed in r²SCAN+rVV10 in VASP from one domain, with interfaces that the learned potential PET-MAD proposed. The other methods are single points on that structure. The electrodes are strained onto the film, by amounts and in cells that can differ between members. An alloy is one ordered arrangement. A stack with an electrode of pure Fe, Co or Ni has collinear spin, and any other has no spin, even if it's magnetic. A barrier is the distance from the Fermi level to the film's band edge, extrapolated to its outermost cations along the straight line of the electrostatic potential at its middle's atoms, whose slope is the field. In a polar (001) fluorite that line is fitted with a tail from each face, which falls to 31% a plane, so its field is the one that the middle would have without the faces' distortions. The values with HSE06's edges are r²SCAN+rVV10's, moved by HSE06's shift of the edge in the film's bulk, so for one bulk their changes are r²SCAN+rVV10's own. These ideal interfaces miss our marks against measured ones, which are rough, oxidised and full of defects. Our 52 barriers with HSE06's edges are a mean of 0.6 eV (28%) off, counting three that we couldn't calculate as wholly wrong, and their changes between electrodes 0.47 eV (94%), with 71% of signs right. In GaN the Fermi level always came out too near the valence band, by up to 1.2 eV. In our own tests, HSE06 in the whole stack differed from its edges alone by a mean of 0.15 eV, and by up to 0.7 (25%). An electrode twice as thick moved two stacks' barriers by up to 0.07 eV (3%), and Quantum ESPRESSO matched VASP's PBEsol barriers to a mean of 0.01 eV (under 1%). Faces of nearly the same energy can have very different barriers, and the search can miss a lower one. Between HfO₂, Hf₀.₅Zr₀.₅O₂ and ZrO₂ on one electrode, beyond the usual shift between those films, 30% of the barriers differed by over 0.25 eV (14% of their mean), and the worst by 2.5 eV, which can reverse the change on switching. So such a difference may come from the face that was found, and not from the film or electrode."], "members": [{"member": "monoclinic (P2₁/c)", "HSE06's edges on r²SCAN+rVV10's line-up": 1.86}, {"member": "polar (Pca2₁)", "HSE06's edges on r²SCAN+rVV10's line-up": 3.06}]}, {"quantity": "the mean of the two faces' electron barriers, in eV", "methods_and_checks": ["Each is a shorted, periodic stack at 0 K, relaxed in r²SCAN+rVV10 in VASP from one domain, with interfaces that the learned potential PET-MAD proposed. The other methods are single points on that structure. The electrodes are strained onto the film, by amounts and in cells that can differ between members. An alloy is one ordered arrangement. A stack with an electrode of pure Fe, Co or Ni has collinear spin, and any other has no spin, even if it's magnetic. A barrier is the distance from the Fermi level to the film's band edge, extrapolated to its outermost cations along the straight line of the electrostatic potential at its middle's atoms, whose slope is the field. In a polar (001) fluorite that line is fitted with a tail from each face, which falls to 31% a plane, so its field is the one that the middle would have without the faces' distortions. These ideal interfaces miss our marks against measured ones, which are rough, oxidised and full of defects. Our 52 barriers with HSE06's edges are a mean of 0.6 eV (28%) off, counting three that we couldn't calculate as wholly wrong, and their changes between electrodes 0.47 eV (94%), with 71% of signs right. In GaN the Fermi level always came out too near the valence band, by up to 1.2 eV. In our own tests, HSE06 in the whole stack differed from its edges alone by a mean of 0.15 eV, and by up to 0.7 (25%). An electrode twice as thick moved two stacks' barriers by up to 0.07 eV (3%), and Quantum ESPRESSO matched VASP's PBEsol barriers to a mean of 0.01 eV (under 1%). Faces of nearly the same energy can have very different barriers, and the search can miss a lower one. Between HfO₂, Hf₀.₅Zr₀.₅O₂ and ZrO₂ on one electrode, beyond the usual shift between those films, 30% of the barriers differed by over 0.25 eV (14% of their mean), and the worst by 2.5 eV, which can reverse the change on switching. So such a difference may come from the face that was found, and not from the film or electrode."], "members": [{"member": "monoclinic (P2₁/c)", "r²SCAN+rVV10": 1.46, "PBEsol": 1.19, "LDA": 1.11, "RPBE": 1.32, "TASK": 1.89}, {"member": "polar (Pca2₁)", "r²SCAN+rVV10": 2.63, "PBEsol": 2.31, "LDA": 2.22, "RPBE": 2.44, "TASK": 3.15}], "agreement": {"margin": 0.05, "all methods": {"on_each_member's_sign": {"agree": 2, "disagree": 0}, "on_each_pair's_order": {"agree": 1, "disagree": 0}}, "PBEsol against r²SCAN+rVV10": {"on_each_member's_sign": {"agree": 2, "disagree": 0}, "on_each_pair's_order": {"agree": 1, "disagree": 0}, "mean_difference": -0.295, "mean_absolute_difference_as_percent_of_the_mean_size": 14.4, "mean_absolute_difference_in_changes_between_members_as_percent_of_their_mean_size": 4.3}, "LDA against r²SCAN+rVV10": {"on_each_member's_sign": {"agree": 2, "disagree": 0}, "on_each_pair's_order": {"agree": 1, "disagree": 0}, "mean_difference": -0.38, "mean_absolute_difference_as_percent_of_the_mean_size": 18.6, "mean_absolute_difference_in_changes_between_members_as_percent_of_their_mean_size": 5.1}, "RPBE against r²SCAN+rVV10": {"on_each_member's_sign": {"agree": 2, "disagree": 0}, "on_each_pair's_order": {"agree": 1, "disagree": 0}, "mean_difference": -0.165, "mean_absolute_difference_as_percent_of_the_mean_size": 8.1, "mean_absolute_difference_in_changes_between_members_as_percent_of_their_mean_size": 4.3}, "TASK against r²SCAN+rVV10": {"on_each_member's_sign": {"agree": 2, "disagree": 0}, "on_each_pair's_order": {"agree": 1, "disagree": 0}, "mean_difference": 0.475, "mean_absolute_difference_as_percent_of_the_mean_size": 23.2, "mean_absolute_difference_in_changes_between_members_as_percent_of_their_mean_size": 7.7}}}]}